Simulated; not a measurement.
{"series": "Competing phases: rock-salt MO with 1 Mg for M in 16 formula units, stress-free", "what_changes": "M", "about": "These values are gathered from the members' own records, and the series may have further members that aren't given here. A pair of members is compared in the methods that have both. The methods disagree on it if two put it in opposite orders, each by more than any stated margin, and it's otherwise too close to tell if one is within that margin. Signs are counted likewise. A percentage is null where the mean size is within the margin. Agreement between methods doesn't show that they're right.", "quantities": [{"quantity": "its energy over the compounds into which it could split, in meV per formula unit", "methods_and_checks": ["DFT in VASP at 0 K, in small ordered cells, from structures that the learned potential PET-MAD proposed. Each functional has its own relaxations, but for HSE06, which is on the r²SCAN+rVV10 structures. For such cells it has no check against measurements. A doped cell is one arrangement in one shape of cell, either of which can decide the sign of a change."], "members": [{"member": "Ba", "r²SCAN+rVV10": 107.3, "PBEsol": 90.4, "LDA": 96.4, "HSE06": 96.1}, {"member": "Ca", "r²SCAN+rVV10": 48.9, "PBEsol": 41.0, "LDA": 42.7, "HSE06": 49.2}, {"member": "Sr", "r²SCAN+rVV10": 100.0, "PBEsol": 86.8, "LDA": 92.6, "HSE06": 96.0}], "agreement": {"margin": 1.5, "all methods": {"on_each_member's_sign": {"agree": 3, "disagree": 0}, "on_each_pair's_order": {"agree": 2, "disagree": 0, "too_close_to_tell": 1}}, "PBEsol against r²SCAN+rVV10": {"on_each_member's_sign": {"agree": 3, "disagree": 0}, "on_each_pair's_order": {"agree": 3, "disagree": 0}, "mean_difference": -12.7, "mean_absolute_difference_as_percent_of_the_mean_size": 14.8, "mean_absolute_difference_in_changes_between_members_as_percent_of_their_mean_size": 15.4}, "LDA against r²SCAN+rVV10": {"on_each_member's_sign": {"agree": 3, "disagree": 0}, "on_each_pair's_order": {"agree": 3, "disagree": 0}, "mean_difference": -8.17, "mean_absolute_difference_as_percent_of_the_mean_size": 9.6, "mean_absolute_difference_in_changes_between_members_as_percent_of_their_mean_size": 8.0}, "HSE06 against r²SCAN+rVV10": {"on_each_member's_sign": {"agree": 3, "disagree": 0}, "on_each_pair's_order": {"agree": 2, "disagree": 0, "too_close_to_tell": 1}, "mean_difference": -4.97, "mean_absolute_difference_as_percent_of_the_mean_size": 6.0, "mean_absolute_difference_in_changes_between_members_as_percent_of_their_mean_size": 19.7}}}]}